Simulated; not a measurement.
{"formula": "Nb2V3Al", "space_group": "P6_3/mmc", "property": "orbital make-up of the electronic states", "method": {"name": "r²SCAN, with Löwdin's projections of the states", "program": "our DFT code", "known_error": "In our tests on 61 crystals, our DFT code and VASP agreed within 0.05 eV on a centre and 1 point on a share nine times in ten, but another choice of orbitals often changes a share by 10 to 60% of itself, and typically moves a centre by 0.1 eV, or by 0.3 for an early metal's d and 0.7 for a metal's p."}, "notes": ["Our DFT code projects the states on free atoms' orbitals, made orthogonal by Löwdin's method, and our own script averages over energy, so counts and shares are approximate.", "A shell's centre is the mean energy of the middle 80% of its filled states, over all its element's atoms, and its marks are the means around their 10% and 90% points. Its count includes its share of the bonds, so a formally empty shell has one too.", "Energies are from the Fermi level, and states are counted down to −17 eV. A shell may have gaps between its marks, so its centre is a mean and needn't be a level. Weight in a distant band can pull a mark far out, and the centre too.", "Densities of states are of both spins, and are converged to about 5%, except beside narrow peaks and in dips. Those at the Fermi level are averaged over about 0.1 eV, so beside a steep edge they take in its tail.", "The rest of the states lies in shells that aren't named, such as most elements' outer s, or in no orbital, as between the atoms. Most metals' empty p shells aren't projected on, so their neighbours' counts and shares take in part of that weight."], "structure": {"cell": {"a": 4.911, "c": 8.721}, "sites": [["Nb", "4f", "1/3", "2/3", 0.0615], ["V", "6h", 0.8288, 0.6576, 0.25], ["Al", "2a", 0, 0, 0]], "relaxed_in": "r²SCAN", "starting_structure": "a guess, made by putting other elements into another crystal's structure, and relaxing or resizing it with learned potentials"}, "values": {"filled_shells": {"Nb 4d": {"electrons_per_atom": 4.3, "centre_eV": -1.61, "lower_mark_eV": -3.6, "upper_mark_eV": -0.4}, "V 3d": {"electrons_per_atom": 4.0, "centre_eV": -1.37, "lower_mark_eV": -3.1, "upper_mark_eV": -0.3}, "Al 3p": {"electrons_per_atom": 2.4, "centre_eV": -2.61, "lower_mark_eV": -4.4, "upper_mark_eV": -0.8}}, "states_at_the_fermi_level_per_eV_per_atom": 1.01, "mean_states_per_eV_per_atom_in_ranges_from_the_fermi_level": {"−1.5 to 0 eV": 1.46, "−0.3 to 0 eV": 1.19, "0 to 0.3 eV": 0.9, "0 to 1.5 eV": 0.66}, "shares_at_the_fermi_level_percent": {"V 3d": 58, "Nb 4d": 28, "Al 3p": 4, "the rest": 10}, "states_at_the_fermi_level_per_eV_per_atom_of_its_element": {"Nb 4d": 0.86, "V 3d": 1.18, "Al 3p": 0.22}}, "ground_state": {"method": "r²SCAN", "program": "our DFT code", "energy_above_hull_meV_per_atom": 77, "magnetic_order": "none"}, "notes_on_the_results": {"notes": ["Within 1.5 eV of the Fermi level the density of states, per eV and atom and averaged over about 0.1 eV, is highest (1.79) at −0.90 eV. It stays above half of that from −1.78 to +0.18 eV, which reaches beyond those 1.5 eV. Within 1.5 eV of the Fermi level it is lowest (0.41) at +0.90 eV."]}, "run_times": {"this_property": ["Our DFT code, r²SCAN single point with density of states (12 atoms, 256 k-points, 2,048-point k-mesh for the density of states): 16 s on 16 vCPUs (AMD EPYC)."]}}